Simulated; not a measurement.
{"formula": "Ta3Mo2Ir", "space_group": "Cmmm", "property": "orbital make-up of the electronic states", "method": {"name": "r²SCAN, with Löwdin's projections of the states", "program": "our DFT code", "known_error": "In our tests on 61 crystals, our DFT code and VASP agreed within 0.05 eV on a centre and 1 point on a share nine times in ten, but another choice of orbitals often changes a share by 10 to 60% of itself, and typically moves a centre by 0.1 eV, or by 0.3 for an early metal's d and 0.7 for a metal's p."}, "notes": ["Our DFT code projects the states on free atoms' orbitals, made orthogonal by Löwdin's method, and our own script averages over energy, so counts and shares are approximate.", "A shell's centre is the mean energy of the middle 80% of its filled states, over all its element's atoms, and its marks are the means around their 10% and 90% points. Its count includes its share of the bonds, so a formally empty shell has one too.", "Energies are from the Fermi level, and states are counted down to −12 eV, or −17 for Ta 5d and Mo 4d. A shell may have gaps between its marks, so its centre is a mean and needn't be a level. Weight in a distant band can pull a mark far out, and the centre too.", "Densities of states are of both spins, and are converged to about 5%, except beside narrow peaks and in dips. Those at the Fermi level are averaged over about 0.1 eV, so beside a steep edge they take in its tail.", "The rest of the states lies in shells that aren't named, such as most elements' outer s, or in no orbital, as between the atoms. Most metals' empty p shells aren't projected on, so their neighbours' counts and shares take in part of that weight.", "These states are calculated without spin–orbit coupling, which would split Ir 5d and Ta 5d."], "structure": {"cell": {"a": 4.512, "b": 13.505, "c": 3.232}, "sites": [["Ta", "2a", 0, 0, 0], ["Ta", "4i", 0, 0.3311, 0], ["Mo", "4j", 0, 0.1639, 0.5], ["Ir", "2c", 0.5, 0, 0.5]], "relaxed_in": "r²SCAN", "starting_structure": "a guess, made by putting other elements into another crystal's structure, and relaxing or resizing it with learned potentials"}, "values": {"filled_shells": {"Ta 5d": {"electrons_per_atom": 3.8, "centre_eV": -2.83, "lower_mark_eV": -5.1, "upper_mark_eV": -1.0}, "Mo 4d": {"electrons_per_atom": 5.4, "centre_eV": -2.35, "lower_mark_eV": -4.6, "upper_mark_eV": -0.8}, "Ir 5d": {"electrons_per_atom": 7.8, "centre_eV": -3.91, "lower_mark_eV": -5.4, "upper_mark_eV": -1.7}}, "states_at_the_fermi_level_per_eV_per_atom": 0.36, "mean_states_per_eV_per_atom_in_ranges_from_the_fermi_level": {"−1.5 to 0 eV": 0.81, "−0.3 to 0 eV": 0.42, "0 to 0.3 eV": 0.34, "0 to 1.5 eV": 0.66}, "shares_at_the_fermi_level_percent": {"Mo 4d": 32, "Ta 5d": 32, "Ir 5d": 17, "the rest": 19}, "states_at_the_fermi_level_per_eV_per_atom_of_its_element": {"Ta 5d": 0.23, "Mo 4d": 0.35, "Ir 5d": 0.36}}, "ground_state": {"method": "r²SCAN", "program": "our DFT code", "energy_above_hull_meV_per_atom": 0, "magnetic_order": "none"}, "notes_on_the_results": {"notes": ["Within 1.5 eV of the Fermi level the density of states, per eV and atom and averaged over about 0.1 eV, is highest (1.36) at −1.40 eV. Within 1.5 eV of the Fermi level it is lowest (0.34) at +0.20 eV."]}, "run_times": {"this_property": ["Our DFT code, r²SCAN single point with density of states (6 atoms, 704 k-points, 4,500-point k-mesh for the density of states): 20 s on 16 vCPUs (AMD EPYC)."]}}